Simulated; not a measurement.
{"formula": "CsHgPo", "space_group": "Immm", "property": "orbital make-up of the electronic states", "method": {"name": "r²SCAN+rVV10, with Löwdin's projections of the states", "program": "our DFT code", "known_error": "In our tests on 61 crystals, our DFT code and VASP agreed within 0.05 eV on a centre and 1 point on a share nine times in ten, but another choice of orbitals often changes a share by 10 to 60% of itself, and typically moves a centre by 0.1 eV, or by 0.3 for an early metal's d and 0.7 for a metal's p."}, "notes": ["Our DFT code projects the states on free atoms' orbitals, made orthogonal by Löwdin's method, and our own script averages over energy, so counts and shares are approximate.", "A shell's centre is the mean energy of the middle 80% of its filled states, over all its element's atoms, and its marks are the means around their 10% and 90% points. Its count includes its share of the bonds, so a formally empty shell has one too.", "Energies are from the Fermi level, and states are counted down to −17 eV. A shell may have gaps between its marks, so its centre is a mean and needn't be a level. Weight in a distant band can pull a mark far out, and the centre too.", "Densities of states are of both spins, and are converged to about 5%, except beside narrow peaks and in dips. Those at the Fermi level are averaged over about 0.1 eV, so beside a steep edge they take in its tail.", "The empty d shell of Cs isn't projected on, though those of Ca, Sr and Ba are. So the other atoms' figures take in part of that weight, and can read up to about a fifth higher than they would beside one of those three.", "The rest of the states lies in shells that aren't named, such as most elements' outer s, or in no orbital, as between the atoms. Most metals' empty p shells aren't projected on, so their neighbours' counts and shares take in part of that weight.", "These states are calculated without spin–orbit coupling, which would split Cs 5p, Hg 5d and Po 6p.", "The remaining notes are on the crystal's structure and ground state.", "Nearly all the compounds of Po from which the hull is built are copies of like elements' compounds, so a missing competing phase is likelier than usual.", "The ground state's two gaps alone don't show whether spin–orbit coupling has inverted the bands."], "caution": "The crystal's structure or ground state is in some doubt; see the notes after the results.", "structure": {"cell": {"a": 4.845, "b": 9.908, "c": 10.479}, "sites": [["Cs", "4g", 0, 0.2285, 0], ["Hg", "4i", 0, 0, 0.3683], ["Po", "4j", 0.5, 0, 0.2079]], "relaxed_in": "r²SCAN+rVV10", "starting_structure": "a guess, made by putting other elements into another crystal's structure, with its cell estimated from like compounds, by learned potentials and a fit to DFT's volumes"}, "values": {"filled_shells": {"Cs 5p": {"electrons_per_atom": 6.0, "centre_eV": -9.47, "lower_mark_eV": -9.6, "upper_mark_eV": -9.3}, "Hg 5d": {"electrons_per_atom": 10.0, "centre_eV": -7.41, "lower_mark_eV": -8.1, "upper_mark_eV": -6.9}, "Po 6p": {"electrons_per_atom": 5.0, "centre_eV": -1.94, "lower_mark_eV": -4.7, "upper_mark_eV": -1.1}}, "states_at_the_fermi_level_per_eV_per_atom": 0.018, "mean_states_per_eV_per_atom_in_ranges_from_the_fermi_level": {"−1.5 to 0 eV": 0.43, "−0.3 to 0 eV": 0.07, "0 to 0.3 eV": 0.03, "0 to 1.5 eV": 0.31}, "shares_at_the_fermi_level_percent": {"Po 6p": 64, "Hg 5d": 2, "the rest": 34}, "states_at_the_fermi_level_per_eV_per_atom_of_its_element": {"Hg 5d": 0.001, "Po 6p": 0.035}}, "ground_state": {"method": "r²SCAN+rVV10", "program": "our DFT code", "energy_above_hull_meV_per_atom": 0, "magnetic_order": "none"}, "notes_on_the_results": {"notes": ["Within 1.5 eV of the Fermi level the density of states, per eV and atom and averaged over about 0.1 eV, is highest (1.87) at −1.45 eV. It stays above half of that from −1.93 to −1.27 eV, which reaches beyond those 1.5 eV. Within 1.5 eV of the Fermi level it is lowest (0.012) at +0.05 eV.", "The remaining notes are on the crystal's structure and ground state.", "The ground state's bands, in r²SCAN+rVV10, touch or overlap only slightly, and that functional can close a real gap."]}, "run_times": {"this_property": ["Our DFT code, r²SCAN+rVV10 single point with density of states (6 atoms, 7×7×7 k-mesh, 15×15×15 k-mesh for the density of states): 49 s on 16 vCPUs (Intel Xeon)."]}}